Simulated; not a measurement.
{"formula": "Al2Te5", "space_group": "Cmc2_1", "property": "infrared spectrum", "method": {"name": "r²SCAN+rVV10, from the harmonic vibrations at Γ and the Born charges, with the response to a field in r²SCAN", "program": "dft", "known_error": "In our tests of r²SCAN on 200 measured infrared and Raman lines of 41 crystals, half of the frequencies were within 1.6% and nine in ten within 7%, soft ones worst, but no intensity was compared with a measurement."}, "notes": ["By symmetry, the optical modes are 7A2, seen in Raman spectra alone; and 13A1 + 6B1 + 13B2, seen in both Raman and infrared spectra.", "Only a few kinds of bond are examined in naming a mode's motion, so it may also stretch others.", "The lines are at their harmonic, transverse frequencies. Stability away from Γ wasn't calculated. Intensities are areas, averaged over directions and for a mole of the formula as it's written. A relative one has the largest as 100, and is null where symmetry forbids the line. Brackets give the direction of the field that is absorbed. Only the main shares of the kinetic energy are given.", "The values leave out spin–orbit coupling.", "The remaining notes are on the crystal's structure and ground state.", "The gap in r²SCAN+rVV10 is typically 20 to 30% too narrow, by our tests.", "With spin–orbit coupling a gap in r²SCAN+rVV10 is usually too narrow, so it needn't be nearer the real one than the gap without."], "caution": "Some of these results are doubtful; see the notes after them.", "structure": {"cell": {"a": 4.163, "b": 16.017, "c": 13.818}, "sites": [["Al", "4a", 0, 0.002, 0], ["Al", "4a", 0, 0.3867, 0.3529], ["Te", "4a", 0, 0.0153, 0.8073], ["Te", "4a", 0, 0.146, 0.5717], ["Te", "4a", 0, 0.2406, 0.2747], ["Te", "4a", 0, 0.307, 0.9225], ["Te", "4a", 0, 0.4003, 0.5465]], "relaxed_in": "r²SCAN+rVV10", "starting_structure": "a guess, made by putting other elements into another crystal's structure, and relaxing or resizing it with learned potentials"}, "values": {"infrared_active_lines": 32, "strongest_line_cm-1": 57, "its_intensity_km_per_mol": 785, "total_intensity_km_per_mol": 2296, "highest_polar_longitudinal_frequency_cm-1": 385, "lines": [{"frequency_cm-1": 18, "symmetry": "A2", "relative_intensity": null, "raman_active": true, "kinetic_energy": "Te 92%"}, {"frequency_cm-1": 21, "symmetry": "A1 (∥ c)", "relative_intensity": 0, "raman_active": true, "kinetic_energy": "Te 91%"}, {"frequency_cm-1": 35, "symmetry": "B2 (∥ b)", "relative_intensity": 0, "raman_active": true, "kinetic_energy": "Te 89%"}, {"frequency_cm-1": 43, "symmetry": "B2 (∥ b)", "relative_intensity": 0, "raman_active": true, "kinetic_energy": "Te 96%"}, {"frequency_cm-1": 44, "symmetry": "A1 (∥ c)", "relative_intensity": 0, "raman_active": true, "kinetic_energy": "Te 93%"}, {"frequency_cm-1": 46, "symmetry": "B1 (∥ a)", "relative_intensity": 2, "raman_active": true, "kinetic_energy": "Te 91%"}, {"frequency_cm-1": 48, "symmetry": "A2", "relative_intensity": null, "raman_active": true, "kinetic_energy": "Te 91%"}, {"frequency_cm-1": 51, "symmetry": "A1 (∥ c)", "relative_intensity": 0, "raman_active": true, "kinetic_energy": "Te 91%"}, {"frequency_cm-1": 53, "symmetry": "B2 (∥ b)", "relative_intensity": 0, "raman_active": true, "kinetic_energy": "Te 90%"}, {"frequency_cm-1": 57, "symmetry": "B1 (∥ a)", "relative_intensity": 100, "raman_active": true, "kinetic_energy": "Te 100%"}, {"frequency_cm-1": 75, "symmetry": "A2", "relative_intensity": null, "raman_active": true, "kinetic_energy": "Te 86%"}, {"frequency_cm-1": 75, "symmetry": "B1 (∥ a)", "relative_intensity": 0, "raman_active": true, "kinetic_energy": "Te 85%"}, {"frequency_cm-1": 77, "symmetry": "A2", "relative_intensity": null, "raman_active": true, "kinetic_energy": "Te 100%"}, {"frequency_cm-1": 87, "symmetry": "A1 (∥ c)", "relative_intensity": 0, "raman_active": true, "kinetic_energy": "Te 91%"}, {"frequency_cm-1": 88, "symmetry": "B2 (∥ b)", "relative_intensity": 0, "raman_active": true, "kinetic_energy": "Te 91%"}, {"frequency_cm-1": 90, "symmetry": "A1 (∥ c)", "relative_intensity": 0, "raman_active": true, "kinetic_energy": "Te 98%"}, {"frequency_cm-1": 90, "symmetry": "B2 (∥ b)", "relative_intensity": 2, "raman_active": true, "kinetic_energy": "Te 98%"}, {"frequency_cm-1": 100, "symmetry": "A2", "relative_intensity": null, "raman_active": true, "kinetic_energy": "Te 100%"}, {"frequency_cm-1": 103, "symmetry": "B1 (∥ a)", "relative_intensity": 0, "raman_active": true, "kinetic_energy": "Te 100%"}, {"frequency_cm-1": 114, "symmetry": "B2 (∥ b)", "relative_intensity": 0, "raman_active": true, "kinetic_energy": "Te 100%"}, {"frequency_cm-1": 116, "symmetry": "A1 (∥ c)", "relative_intensity": 0, "raman_active": true, "kinetic_energy": "Te 100%"}, {"frequency_cm-1": 124, "symmetry": "A1 (∥ c)", "relative_intensity": 0, "raman_active": true, "kinetic_energy": "Te 97%"}, {"frequency_cm-1": 124, "symmetry": "B2 (∥ b)", "relative_intensity": 3, "raman_active": true, "kinetic_energy": "Te 97%"}, {"frequency_cm-1": 142, "symmetry": "A1 (∥ c)", "relative_intensity": 0, "raman_active": true, "kinetic_energy": "Te 100%"}, {"frequency_cm-1": 142, "symmetry": "B2 (∥ b)", "relative_intensity": 0, "raman_active": true, "kinetic_energy": "Te 100%"}, {"frequency_cm-1": 144, "symmetry": "A1 (∥ c)", "relative_intensity": 9, "raman_active": true, "kinetic_energy": "Te 99%"}, {"frequency_cm-1": 152, "symmetry": "B2 (∥ b)", "relative_intensity": 7, "raman_active": true, "kinetic_energy": "Te 99%"}, {"frequency_cm-1": 243, "symmetry": "A2", "relative_intensity": null, "raman_active": true, "kinetic_energy": "Al 83%, Te 17%", "motion": "stretches Al–Te"}, {"frequency_cm-1": 243, "symmetry": "B1 (∥ a)", "relative_intensity": 69, "raman_active": true, "kinetic_energy": "Al 83%, Te 17%", "motion": "stretches Al–Te"}, {"frequency_cm-1": 244, "symmetry": "A1 (∥ c)", "relative_intensity": 0, "raman_active": true, "kinetic_energy": "Al 89%", "motion": "stretches Al–Te"}, {"frequency_cm-1": 244, "symmetry": "B2 (∥ b)", "relative_intensity": 0, "raman_active": true, "kinetic_energy": "Al 90%", "motion": "stretches Al–Te"}, {"frequency_cm-1": 245, "symmetry": "B1 (∥ a)", "relative_intensity": 3, "raman_active": true, "kinetic_energy": "Al 85%", "motion": "stretches Al–Te"}, {"frequency_cm-1": 245, "symmetry": "A2", "relative_intensity": null, "raman_active": true, "kinetic_energy": "Al 85%", "motion": "stretches Al–Te"}, {"frequency_cm-1": 312, "symmetry": "A1 (∥ c)", "relative_intensity": 13, "raman_active": true, "kinetic_energy": "Al 84%, Te 16%", "motion": "stretches Al–Te"}, {"frequency_cm-1": 317, "symmetry": "B2 (∥ b)", "relative_intensity": 10, "raman_active": true, "kinetic_energy": "Al 84%, Te 16%", "motion": "stretches Al–Te"}, {"frequency_cm-1": 341, "symmetry": "A1 (∥ c)", "relative_intensity": 0, "raman_active": true, "kinetic_energy": "Al 87%", "motion": "stretches Al–Te"}, {"frequency_cm-1": 342, "symmetry": "B2 (∥ b)", "relative_intensity": 69, "raman_active": true, "kinetic_energy": "Al 87%", "motion": "stretches Al–Te"}, {"frequency_cm-1": 383, "symmetry": "B2 (∥ b)", "relative_intensity": 0, "raman_active": true, "kinetic_energy": "Al 91%", "motion": "stretches Al–Te"}, {"frequency_cm-1": 385, "symmetry": "A1 (∥ c)", "relative_intensity": 0, "raman_active": true, "kinetic_energy": "Al 91%", "motion": "stretches Al–Te"}]}, "ground_state": {"method": "r²SCAN+rVV10", "program": "dft", "energy_above_hull_meV_per_atom": 0, "magnetic_order": "none"}, "notes_on_the_results": {"notes": ["The Born charges, as means over directions and each element's atoms, are 2.16 for Al and −0.87 for Te. A line's dipole needn't follow from the mean Born charges, since their principal values run from 0.96 to 3.06 for Al and from −4.63 to 8.08 for Te.", "The lowest vibration at Γ, at 18 cm⁻¹, is too near zero to tell whether the crystal would distort."]}, "run_times": {"this_property": ["r²SCAN+rVV10 finite-difference Γ-point phonons with their ground state (14 atoms, 81 k-points): 4.7 min on 16 vCPUs (Intel Xeon).", "r²SCAN DFPT permittivity and Born charges with their ground state (14 atoms, 81 k-points, 300-point k-mesh for the density and further k-points of its own for the field's response): 11 min on 16 vCPUs (Intel Xeon).", "Together these used 4.2 vCPU-hours."]}}